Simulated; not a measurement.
{"series": "The size of P on a site of In in crystals with a gap, at the charge +2", "what_changes": "the host", "about": "These values are gathered from the members' own records, and the series may have further members that aren't given here. A pair of members is compared in the methods that have both. The methods disagree on it if two put it in opposite orders, each by more than any stated margin, and it's otherwise too close to tell if one is within that margin. Signs are counted likewise. A percentage is null where the mean size is within the margin. Agreement between methods doesn't show that they're right.", "quantities": [{"quantity": "the relaxation volume with the Fermi level tied to the conduction band's edge, in Å³", "methods_and_checks": ["Plane-wave PAW DFT, from supercells' stresses, with each method on its own lattice. Against measurements, and as a share of their mean size, HSE06 missed the volumes of 12 dopants in Si, Ge, GaAs and diamond by 20% on average, the pressure shifts of 16 levels in Si, Ge, GaAs and InP by 19%, and the traceless dipoles of 6 defects in Si and diamond by 26%, with every clear sign right. Most of those levels' shifts are largely the band's own. No other host was checked, and so no oxide or nitride."], "members": [{"member": "bixbyite In2O3", "HSE06": 9.4, "DD-r²SCAN": 8.4, "r²SCAN": 8.0}, {"member": "zinc-blende InP", "HSE06": 15.6, "DD-r²SCAN": 15.5, "r²SCAN": 15.2}], "agreement": {"margin": 0.7, "all methods": {"on_each_member's_sign": {"agree": 2, "disagree": 0}, "on_each_pair's_order": {"agree": 1, "disagree": 0}}, "DD-r²SCAN against HSE06": {"on_each_member's_sign": {"agree": 2, "disagree": 0}, "on_each_pair's_order": {"agree": 1, "disagree": 0}, "mean_difference": -0.55, "mean_absolute_difference_as_percent_of_the_mean_size": 4.4, "mean_absolute_difference_in_changes_between_members_as_percent_of_their_mean_size": 14.5}, "r²SCAN against HSE06": {"on_each_member's_sign": {"agree": 2, "disagree": 0}, "on_each_pair's_order": {"agree": 1, "disagree": 0}, "mean_difference": -0.9, "mean_absolute_difference_as_percent_of_the_mean_size": 7.2, "mean_absolute_difference_in_changes_between_members_as_percent_of_their_mean_size": 16.1}}}]}